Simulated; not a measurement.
{"material": "F-43m AlSb(110) on Pbam Pb₃O₄(100)", "family": "junctions of semiconductors and insulators", "design": {"substrate": "Pb3O4", "film": "AlSb", "fit": 1}, "method": "One abrupt interface between two stoichiometric slabs in vacuum, at 0 K, with the film strained to the substrate. Indices are on the axes of each space group's standard setting. Each crystal was relaxed beforehand in r²SCAN+rVV10 in VASP. The learned potential PET-MAD ranked its faces and endings, and with D3 chose the arrangement, and but for magnetic metals and some other magnets set the film's thinning and inner displacements and each slab's far face, which DFT holds as they are. r²SCAN+rVV10 in our DFT code (PAW, 480 eV, dipole correction) relaxed up to 6 Å on each side of the interface, and the same atoms of each slab alone, for up to three pairs of endings. The values are those of the pair with the highest work of separation less the cost of its two cuts, which is the potential's less what the bare slabs gain in DFT. Band edges are those of the unstrained bulk crystals in HSE06, plus any spin–orbit shift from r²SCAN in VASP, lined up by the atoms' potentials in each slab's middle, and followed to the interface along any field there.", "check_against_measurements": {"summary": "The valence offsets were compared with published measurements on 103 pairs, whatever face was measured, and the conduction offsets on 40, many of them derived from measured gaps. They were 0.91 and 0.93 eV off (root mean square). Half of the valence offsets were within 0.38 eV, but 19 missed by over 1 eV, and the worst by 3.9 eV. Sorted afterwards, those with a face that is said to be made neutral by a partly filled plane, or with a warning of a field, did no better than predicting no change, and those with a gap of over 6 eV were about 1.2 eV off. The work and the dipole are unchecked. About a fifth of the library was added after this comparison: most of its magnets, ordered alloys and semimetals, every crystal of over 24 atoms, and those with Pr, Nd or a noble gas.", "properties": {"valence offset": {"bar": "missed, with a mean error in a change of 0.92 eV, against a bar of 0.35 and 1.76 for predicting no change", "least_change_taken_as_resolved": "0.95 eV"}, "conduction offset": {"bar": "missed, with a mean error in a change of 0.70 eV, against a bar of 0.35 and 1.42 for predicting no change", "least_change_taken_as_resolved": "0.95 eV"}}}, "known_limit": "Our DFT code often warns that a k-mesh, which is shifted off Γ, lacks the crystal's symmetry. For 107 bulk crystals with that warning, the HSE06 gaps were within 0.1 eV of VASP's. Its effect on the slabs is untested.", "warnings": ["Nothing tests how far the two crystals would react in time, or whether this interface could be grown. Other faces, endings or oxygen contents can give very different values."], "caution": "Some of these results are doubtful; see the notes after them.", "substrate": {"formula": "Pb3O4", "space_group": "Pbam", "lattice_lengths_A": [6.808, 9.883, 3.439], "face": "(100)", "cells_in_the_ending": 1, "outer_planes_before_relaxing": "O₂, Pb₃ at 1.1 Å, O₂ at 2.2 Å", "on_the_relaxed_bare_face": "each element's outermost atom lies at a depth of 0.0 Å for O and 0.9 Å for Pb", "hse06_gap_eV": 1.74, "r2scan_rvv10_gap_without_spin_orbit_coupling_eV": 1.23, "spin_orbit_coupling_included": true, "bare_ionisation_energy_eV": 6.44, "bare_electron_affinity_eV": 4.7}, "film": {"formula": "AlSb", "space_group": "F-43m", "lattice_lengths_A": [6.165, 6.165, 6.165], "face": "(110)", "cells_in_the_ending": 1, "outer_planes_before_relaxing": "AlSb, AlSb at 2.2 Å", "on_the_relaxed_bare_face": "each element's outermost atom lies at a depth of 0.0 Å for Sb and 0.8 Å for Al", "note": "The lattice lengths are the unstrained crystal's, and the bare levels the strained film's.", "hse06_gap_eV": 1.55, "r2scan_rvv10_gap_without_spin_orbit_coupling_eV": 1.45, "spin_orbit_coupling_included": true, "bare_ionisation_energy_eV": 4.93, "bare_electron_affinity_eV": 3.37}, "fit": "4 cells of AlSb(110) on 3 of Pb₃O₄(100), with [1-11] along [001], in 102.0 Å² and 235 atoms; the film is strained by −1.8% and −3.4% in the plane and +1.8% along its normal", "values": {"valence_offset_eV": 1.23, "conduction_offset_eV": 1.04, "work_of_separation_J_per_m2": 1.6, "shortest_distance_across_A": 1.73, "interface_dipole_eV": -0.28, "alignment": "staggered (type II), with the lower conduction edge in Pb₃O₄ and the higher valence edge in AlSb"}, "standard_errors": {}, "definitions": {"valence_offset_eV": "The film's valence edge less the substrate's.", "conduction_offset_eV": "The film's conduction edge less the substrate's.", "work_of_separation_J_per_m2": "The energy to part the interface into two relaxed slabs, with the film still strained.", "shortest_distance_across_A": "The shortest distance between an atom of the substrate and one of the film.", "interface_dipole_eV": "How far joining raises the film's levels against the substrate's, from where a common vacuum level puts them."}, "search": ["the learned potential PET-MAD, with D3's dispersion, relaxed 32 placings, and has a work of separation of 1.65 J/m² for this one", "Pb₃O₄ ends, before relaxing and in one cell of its face, in O₂, Pb₃ at 1.1 Å, O₂ at 2.2 Å", "AlSb ends, before relaxing and in one cell of its face, in AlSb, AlSb at 2.2 Å"], "other_endings": [], "bonding": "shortest distance across 1.73 Å (Al–O, the film's atom first); contacts within 1.17 times their covalent radii and 0.7 Å of both atoms' shortest: Al–O 3.9 per nm² at 1.73–1.75 Å, Sb–O 2.9 per nm² at 1.92–2.00 Å, Sb–Pb 1.0 per nm² at 3.22 Å", "structure": {"cell_A": [[-10.317, 0.0, 0.0], [-3.439, -9.883, 0.0], [0.0, 0.0, 60.48]], "symbols": "O O Pb Pb Pb O O O O Pb Pb Pb O O O O Pb Pb Pb O O O O Pb Pb Pb O O O O Pb Pb Pb O O O O Pb Pb Pb O O O O Pb Pb Pb O O O O Pb Pb Pb O O O O Pb Pb Pb O O O O Pb Pb Pb O O O O Pb Pb Pb O O O O Pb Pb Pb O O O O Pb Pb Pb O O O O Pb Pb Pb O O O O Pb Pb Pb O O O O Pb Pb Pb O O O O Pb Pb Pb O O O O Pb Pb Pb O O O O Pb Pb Pb O O O O Pb Pb Pb O O O O Pb Pb Pb O O Al Sb Al Sb Al Sb Al Sb Al Sb Al Sb Al Sb Al Sb Al Sb Al Sb Al Sb Al Sb Al Sb Al Sb Al Sb Al Sb Al Sb Al Sb Al Sb Al Sb Al Sb Al Sb Al Sb Al Sb Al Sb Al Sb Al Sb Al Sb Al Sb Al Sb Al Sb Al Sb Al Sb Al Sb Al Sb Al Sb Al Sb Al Sb Al Sb Al Sb Al Sb Al Sb Al Sb Al Sb", "substrate_atoms": 147, "positions_from_the_learned_potential_A": [[-8.59, -8.88, 6.72], [-10.32, -1.88, 6.75], [-8.6, -6.78, 7.77], [-10.31, -9.83, 7.63], [-8.6, -2.94, 7.73], [-10.31, -7.9, 8.77], [-8.6, -0.9, 8.81], [-8.6, -5.84, 10.01], [-10.32, -3.04, 10.1], [-8.59, -8.05, 11.09], [-10.32, -4.93, 11.12], [-8.6, -1.83, 11.13], [-10.32, -6.85, 12.13], [-8.6, -4.05, 12.22], [-8.6, -8.99, 13.41], [-10.32, -1.91, 13.51], [-8.6, -6.79, 14.47], [-6.88, 0.0, 14.52], [-8.6, -3.09, 14.57], [-10.32, -7.97, 15.53], [-8.6, -0.89, 15.63], [-8.6, -5.83, 16.82], [-10.32, -3.03, 16.91], [-8.6, -8.04, 17.87], [-10.32, -4.94, 17.92], [-8.6, -1.85, 17.98], [-10.32, -6.85, 18.93], [-8.6, -4.05, 19.03], [-8.6, -8.99, 20.22], [-10.32, -1.91, 20.32], [-8.6, -6.79, 21.28], [-6.88, 0.0, 21.33], [-8.6, -3.09, 21.38], [-10.32, -7.97, 22.34], [-8.6, -0.89, 22.44], [-8.6, -5.83, 23.62], [-10.32, -3.03, 23.72], [-8.58, -8.05, 25.01], [-10.29, -4.94, 24.69], [-8.6, -1.83, 24.74], [-10.4, -6.84, 25.74], [-8.61, -4.06, 25.81], [-8.49, -8.54, 27.27], [-10.41, -1.97, 27.29], [-8.7, -6.73, 28.63], [-6.89, -0.03, 28.43], [-8.63, -3.18, 28.04], [-10.39, -7.58, 29.83], [-8.43, -1.37, 29.75], [-5.15, -8.88, 6.72], [-6.88, -1.88, 6.75], [-5.16, -6.78, 7.77], [-6.88, -9.83, 7.63], [-5.16, -2.94, 7.73], [-6.88, -7.9, 8.77], [-5.16, -0.9, 8.81], [-5.16, -5.84, 10.01], [-6.88, -3.04, 10.1], [-5.16, -8.05, 11.09], [-6.88, -4.93, 11.12], [-5.16, -1.83, 11.13], [-6.88, -6.85, 12.13], [-5.16, -4.05, 12.22], [-5.16, -8.99, 13.41], [-6.88, -1.91, 13.51], [-5.16, -6.79, 14.47], [-3.44, 0.0, 14.52], [-5.16, -3.09, 14.57], [-6.88, -7.97, 15.53], [-5.16, -0.89, 15.63], [-5.16, -5.83, 16.82], [-6.88, -3.03, 16.91], [-5.16, -8.04, 17.87], [-6.88, -4.94, 17.92], [-5.16, -1.85, 17.98], [-6.88, -6.85, 18.93], [-5.16, -4.05, 19.03], [-5.16, -8.99, 20.22], [-6.88, -1.91, 20.32], [-5.16, -6.79, 21.28], [-3.44, 0.0, 21.33], [-5.16, -3.09, 21.38], [-6.88, -7.97, 22.34], [-5.16, -0.89, 22.44], [-5.16, -5.83, 23.62], [-6.88, -3.03, 23.72], [-5.13, -8.02, 24.75], [-6.9, -4.94, 24.67], [-5.16, -1.81, 24.7], [-6.82, -6.8, 25.71], [-5.18, -4.12, 25.84], [-5.23, -8.74, 27.21], [-6.87, -2.02, 27.16], [-5.52, -6.69, 28.02], [-3.48, -0.02, 28.18], [-5.15, -3.25, 27.97], [-7.02, -7.78, 29.8], [-5.72, -1.65, 30.51], [-12.03, -8.88, 6.72], [-3.44, -1.88, 6.75], [-12.04, -6.78, 7.77], [-3.44, -9.83, 7.63], [-1.72, -2.94, 7.73], [-3.44, -7.9, 8.77], [-1.72, -0.9, 8.81], [-12.04, -5.84, 10.01], [-3.44, -3.04, 10.1], [-12.03, -8.05, 11.09], [-3.44, -4.93, 11.12], [-1.72, -1.83, 11.13], [-3.44, -6.85, 12.13], [-1.72, -4.05, 12.22], [-12.04, -8.99, 13.41], [-3.44, -1.91, 13.51], [-12.04, -6.79, 14.47], [0.0, 0.0, 14.52], [-1.72, -3.09, 14.57], [-3.44, -7.97, 15.53], [-1.72, -0.89, 15.63], [-12.04, -5.83, 16.82], [-3.44, -3.03, 16.91], [-12.04, -8.04, 17.87], [-3.44, -4.94, 17.92], [-1.72, -1.85, 17.98], [-3.44, -6.85, 18.93], [-1.72, -4.05, 19.03], [-12.04, -8.99, 20.22], [-3.44, -1.91, 20.32], [-12.04, -6.79, 21.28], [0.0, 0.0, 21.33], [-1.72, -3.09, 21.38], [-3.44, -7.97, 22.34], [-1.72, -0.89, 22.44], [-12.04, -5.83, 23.62], [-3.44, -3.03, 23.72], [-11.99, -8.01, 24.45], [-3.45, -4.93, 24.7], [-1.72, -1.84, 24.76], [-3.4, -6.78, 25.85], [-1.71, -4.11, 25.82], [-12.12, -8.94, 27.35], [-3.44, -2.1, 27.0], [-12.12, -6.75, 27.67], [-0.06, -0.03, 28.46], [-1.8, -3.28, 28.07], [-3.65, -6.66, 29.32], [-3.0, -2.44, 29.98], [-3.13, -7.16, 52.91], [-4.11, -9.43, 53.76], [-10.34, -0.55, 51.37], [-7.71, -0.59, 51.2], [-3.43, -6.77, 49.01], [-4.24, -9.27, 49.08], [-10.32, -0.57, 46.83], [-7.7, -0.6, 46.83], [-3.44, -6.75, 44.61], [-4.26, -9.25, 44.61], [-10.32, -0.57, 42.39], [-7.7, -0.6, 42.39], [-3.44, -6.75, 40.17], [-4.26, -9.25, 40.17], [-10.32, -0.57, 37.96], [-7.7, -0.6, 37.96], [-3.46, -6.67, 35.66], [-4.27, -9.18, 35.81], [-10.24, -0.55, 33.69], [-7.65, -0.71, 33.45], [-3.47, -6.92, 31.01], [-4.24, -9.33, 31.53], [-6.57, -9.63, 52.91], [-4.11, -2.01, 53.76], [-3.46, -3.02, 51.37], [-11.15, -3.07, 51.2], [-6.87, -9.24, 49.01], [-4.24, -1.86, 49.08], [-3.44, -3.04, 46.83], [-11.13, -3.07, 46.83], [-6.88, -9.22, 44.61], [-4.26, -1.83, 44.61], [-3.44, -3.04, 42.39], [-11.13, -3.07, 42.39], [-6.88, -9.22, 40.17], [-4.26, -1.83, 40.17], [-3.44, -3.04, 37.96], [-11.13, -3.07, 37.96], [-6.88, -9.22, 35.73], [-4.26, -1.85, 35.74], [-3.52, -3.06, 33.5], [-11.2, -3.01, 33.65], [-6.74, -8.68, 31.25], [-3.94, -1.48, 31.33], [-6.57, -2.22, 52.91], [-7.55, -4.48, 53.76], [-6.9, -5.49, 51.37], [-4.27, -5.54, 51.2], [-6.87, -1.83, 49.01], [-7.68, -4.33, 49.08], [-6.88, -5.51, 46.83], [-4.26, -5.54, 46.83], [-6.88, -1.81, 44.61], [-7.7, -4.3, 44.61], [-6.88, -5.51, 42.39], [-4.26, -5.54, 42.39], [-6.88, -1.81, 40.17], [-7.7, -4.3, 40.17], [-6.88, -5.51, 37.96], [-4.26, -5.54, 37.96], [-6.88, -1.79, 35.73], [-7.68, -4.29, 35.75], [-6.86, -5.46, 33.52], [-4.22, -5.58, 33.31], [-7.38, -1.9, 31.01], [-7.52, -4.53, 31.16], [-10.01, -4.69, 52.91], [-10.99, -6.95, 53.76], [-10.34, -7.96, 51.37], [-7.71, -8.01, 51.2], [-10.3, -4.3, 49.01], [-11.12, -6.8, 49.08], [-10.32, -7.98, 46.83], [-7.7, -8.01, 46.83], [-10.32, -4.28, 44.61], [-11.13, -6.78, 44.61], [-10.32, -7.98, 42.39], [-7.7, -8.01, 42.39], [-10.32, -4.28, 40.17], [-11.13, -6.78, 40.17], [-10.32, -7.98, 37.96], [-7.7, -8.01, 37.96], [-10.31, -4.32, 35.78], [-11.16, -6.8, 35.74], [-10.35, -8.08, 33.56], [-7.74, -7.94, 33.58], [-9.93, -4.49, 31.93], [-11.19, -6.73, 31.43]], "relaxed_positions_A": [[-8.59, -8.88, 6.72], [-10.32, -1.88, 6.75], [-8.6, -6.78, 7.77], [-10.31, -9.83, 7.63], [-8.6, -2.94, 7.73], [-10.31, -7.9, 8.77], [-8.6, -0.9, 8.81], [-8.6, -5.84, 10.01], [-10.32, -3.04, 10.1], [-8.59, -8.05, 11.09], [-10.32, -4.93, 11.12], [-8.6, -1.83, 11.13], [-10.32, -6.85, 12.13], [-8.6, -4.05, 12.22], [-8.6, -8.99, 13.41], [-10.32, -1.91, 13.51], [-8.6, -6.79, 14.47], [-6.88, 0.0, 14.52], [-8.6, -3.09, 14.57], [-10.32, -7.97, 15.53], [-8.6, -0.89, 15.63], [-8.6, -5.83, 16.82], [-10.32, -3.03, 16.91], [-8.6, -8.04, 17.87], [-10.32, -4.94, 17.92], [-8.6, -1.85, 17.98], [-10.32, -6.85, 18.93], [-8.6, -4.05, 19.03], [-8.6, -8.99, 20.22], [-10.32, -1.91, 20.32], [-8.6, -6.79, 21.28], [-6.88, 0.0, 21.33], [-8.6, -3.09, 21.38], [-10.32, -7.97, 22.34], [-8.6, -0.89, 22.44], [-8.6, -5.83, 23.62], [-10.32, -3.03, 23.72], [-8.59, -8.05, 25.02], [-10.29, -4.94, 24.69], [-8.6, -1.85, 24.77], [-10.38, -6.8, 25.76], [-8.59, -4.04, 25.79], [-8.47, -8.6, 27.26], [-10.36, -1.98, 27.18], [-8.68, -6.72, 28.62], [-6.87, 0.0, 28.43], [-8.6, -3.17, 28.05], [-10.46, -7.49, 29.77], [-8.45, -1.4, 29.71], [-5.15, -8.88, 6.72], [-6.88, -1.88, 6.75], [-5.16, -6.78, 7.77], [-6.88, -9.83, 7.63], [-5.16, -2.94, 7.73], [-6.88, -7.9, 8.77], [-5.16, -0.9, 8.81], [-5.16, -5.84, 10.01], [-6.88, -3.04, 10.1], [-5.16, -8.05, 11.09], [-6.88, -4.93, 11.12], [-5.16, -1.83, 11.13], [-6.88, -6.85, 12.13], [-5.16, -4.05, 12.22], [-5.16, -8.99, 13.41], [-6.88, -1.91, 13.51], [-5.16, -6.79, 14.47], [-3.44, 0.0, 14.52], [-5.16, -3.09, 14.57], [-6.88, -7.97, 15.53], [-5.16, -0.89, 15.63], [-5.16, -5.83, 16.82], [-6.88, -3.03, 16.91], [-5.16, -8.04, 17.87], [-6.88, -4.94, 17.92], [-5.16, -1.85, 17.98], [-6.88, -6.85, 18.93], [-5.16, -4.05, 19.03], [-5.16, -8.99, 20.22], [-6.88, -1.91, 20.32], [-5.16, -6.79, 21.28], [-3.44, 0.0, 21.33], [-5.16, -3.09, 21.38], [-6.88, -7.97, 22.34], [-5.16, -0.89, 22.44], [-5.16, -5.83, 23.62], [-6.88, -3.03, 23.72], [-5.14, -8.02, 24.77], [-6.89, -4.94, 24.67], [-5.16, -1.86, 24.8], [-6.84, -6.79, 25.72], [-5.17, -4.09, 25.83], [-5.26, -8.71, 27.15], [-6.84, -1.99, 27.18], [-5.51, -6.68, 28.04], [-3.44, -0.01, 28.18], [-5.11, -3.23, 28.06], [-6.99, -7.78, 29.78], [-5.78, -1.68, 30.46], [-12.03, -8.88, 6.72], [-3.44, -1.88, 6.75], [-12.04, -6.78, 7.77], [-3.44, -9.83, 7.63], [-1.72, -2.94, 7.73], [-3.44, -7.9, 8.77], [-1.72, -0.9, 8.81], [-12.04, -5.84, 10.01], [-3.44, -3.04, 10.1], [-12.03, -8.05, 11.09], [-3.44, -4.93, 11.12], [-1.72, -1.83, 11.13], [-3.44, -6.85, 12.13], [-1.72, -4.05, 12.22], [-12.04, -8.99, 13.41], [-3.44, -1.91, 13.51], [-12.04, -6.79, 14.47], [0.0, 0.0, 14.52], [-1.72, -3.09, 14.57], [-3.44, -7.97, 15.53], [-1.72, -0.89, 15.63], [-12.04, -5.83, 16.82], [-3.44, -3.03, 16.91], [-12.04, -8.04, 17.87], [-3.44, -4.94, 17.92], [-1.72, -1.85, 17.98], [-3.44, -6.85, 18.93], [-1.72, -4.05, 19.03], [-12.04, -8.99, 20.22], [-3.44, -1.91, 20.32], [-12.04, -6.79, 21.28], [0.0, 0.0, 21.33], [-1.72, -3.09, 21.38], [-3.44, -7.97, 22.34], [-1.72, -0.89, 22.44], [-12.04, -5.83, 23.62], [-3.44, -3.03, 23.72], [-12.01, -8.01, 24.58], [-3.45, -4.93, 24.71], [-1.72, -1.86, 24.81], [-3.4, -6.77, 25.84], [-1.71, -4.09, 25.81], [-12.01, -8.84, 27.22], [-3.41, -2.11, 26.99], [-12.09, -6.7, 27.76], [0.01, 0.02, 28.31], [-1.75, -3.24, 28.08], [-3.65, -6.75, 29.31], [-3.13, -2.5, 29.91], [-3.15, -7.16, 52.92], [-4.14, -9.42, 53.77], [-10.36, -0.55, 51.38], [-7.73, -0.59, 51.21], [-3.45, -6.76, 49.02], [-4.27, -9.27, 49.08], [-10.34, -0.57, 46.84], [-7.72, -0.59, 46.84], [-3.46, -6.74, 44.62], [-4.28, -9.24, 44.62], [-10.34, -0.57, 42.4], [-7.72, -0.59, 42.4], [-3.46, -6.74, 40.18], [-4.28, -9.24, 40.18], [-10.34, -0.57, 37.96], [-7.72, -0.59, 37.96], [-3.49, -6.66, 35.66], [-4.29, -9.16, 35.83], [-10.3, -0.51, 33.69], [-7.69, -0.7, 33.43], [-3.52, -7.06, 31.02], [-4.25, -9.52, 31.4], [-6.59, -9.63, 52.92], [-4.14, -2.01, 53.77], [-3.49, -3.02, 51.38], [-11.17, -3.06, 51.21], [-6.89, -9.23, 49.02], [-4.27, -1.86, 49.08], [-3.46, -3.04, 46.84], [-11.16, -3.06, 46.84], [-6.9, -9.21, 44.62], [-4.28, -1.83, 44.62], [-3.46, -3.04, 42.4], [-11.16, -3.06, 42.4], [-6.9, -9.21, 40.18], [-4.28, -1.83, 40.18], [-3.46, -3.04, 37.96], [-11.16, -3.06, 37.96], [-6.9, -9.23, 35.74], [-4.28, -1.85, 35.73], [-3.55, -3.06, 33.48], [-11.22, -2.99, 33.66], [-6.72, -8.69, 31.24], [-4.0, -1.47, 31.28], [-6.59, -2.22, 52.92], [-7.58, -4.48, 53.77], [-6.92, -5.49, 51.38], [-4.29, -5.53, 51.21], [-6.89, -1.82, 49.02], [-7.71, -4.33, 49.08], [-6.9, -5.51, 46.84], [-4.28, -5.53, 46.84], [-6.9, -1.8, 44.62], [-7.72, -4.3, 44.62], [-6.9, -5.51, 42.4], [-4.28, -5.53, 42.4], [-6.9, -1.8, 40.18], [-7.72, -4.3, 40.18], [-6.9, -5.51, 37.96], [-4.28, -5.53, 37.96], [-6.9, -1.77, 35.72], [-7.7, -4.27, 35.77], [-6.9, -5.46, 33.55], [-4.26, -5.6, 33.29], [-7.42, -1.91, 31.01], [-7.56, -4.56, 31.15], [-10.03, -4.69, 52.92], [-11.02, -6.95, 53.77], [-10.36, -7.96, 51.38], [-7.73, -8.0, 51.21], [-10.33, -4.29, 49.02], [-11.15, -6.8, 49.08], [-10.34, -7.98, 46.84], [-7.72, -8.01, 46.84], [-10.34, -4.27, 44.62], [-11.16, -6.77, 44.62], [-10.34, -7.98, 42.4], [-7.72, -8.01, 42.4], [-10.34, -4.27, 40.18], [-11.16, -6.77, 40.18], [-10.34, -7.98, 37.96], [-7.72, -8.01, 37.96], [-10.33, -4.31, 35.79], [-11.19, -6.8, 35.74], [-10.34, -8.07, 33.56], [-7.73, -7.96, 33.56], [-10.0, -4.44, 31.88], [-11.25, -6.7, 31.44]], "largest_force_eV_per_A": 0.047}, "notes_on_the_results": {"warnings": ["The joined cell has rearranged, moving an atom of O in Pb₃O₄ by 2.2 Å, and another search could end elsewhere.", "The crystals have begun to react or mix, and the values include that. These atoms have lost at least half of their shortest bonds to their own crystal, and are bonded to the other: 1 O of Pb₃O₄ (from Pb to Al)."]}, "run_times": ["structure search with the learned potential PET-MAD and D3 (235 atoms): 582 s on 16 vCPUs (AMD EPYC).", "r²SCAN+rVV10 potentials and edges of a bulk crystal in our DFT code, 2 runs (2 to 14 atoms): 8 s each on 16 vCPUs (AMD EPYC).", "HSE06 band edges of a bulk crystal in our DFT code, 2 runs (2 to 14 atoms): 11 to 15 s each on 16 vCPUs (AMD EPYC, Intel Xeon).", "r²SCAN+rVV10 relaxation of a slab in our DFT code, 3 runs (88 to 235 atoms): 52 to 1,170 s each on 16 vCPUs (Intel Xeon).", "r²SCAN+rVV10 single point of a slab in our DFT code, 3 runs (88 to 235 atoms): 47 to 473 s each on 16 vCPUs (AMD EPYC, Intel Xeon)."]}